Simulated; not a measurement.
{"formula": "Na8SiSb4", "space_group": "Fd-3m", "property": "Bader charges", "method": {"name": "r²SCAN+rVV10, with Bader's analysis of the density", "program": "our DFT code", "known_error": "In our tests on over 100 crystals, our DFT code's and VASP's mean charges of an element differed by 0.01 e in the median, and by about 0.3 e at most, in perchlorates, where our DFT code's match a calculation with all the electrons."}, "notes": ["A Bader charge is not an oxidation state: in a salt it's usually smaller, and in an alloy it also counts how the atoms share the space.", "Our own script averages the atoms' charges, and gives any maximum of the density on a bond between two like atoms of a non-metal or metalloid to those atoms.", "The values leave out spin–orbit coupling.", "The remaining notes are on the crystal's structure and ground state.", "With spin–orbit coupling a gap in r²SCAN+rVV10 is usually too narrow, so it needn't be nearer the real one than the gap without."], "caution": "The crystal's structure or ground state is in some doubt; see the notes after the results.", "values": {"mean_charges_e": {"Na": 0.8, "Si": 0.02, "Sb": -1.61}, "mean_basin_volumes_Å3": {"Na": 11.5, "Si": 20.6, "Sb": 63.3}}, "structure": {"origin_choice": 2, "cell": {"a": 14.468}, "sites": [["Na", "16c", 0, 0, 0], ["Na", "48f", 0.3976, 0.125, 0.125], ["Si", "8a", 0.125, 0.125, 0.125], ["Sb", "32e", 0.2306, 0.2306, 0.2306]], "relaxed_in": "r²SCAN+rVV10", "starting_structure": "a guess, made by putting other elements into another crystal's structure, and relaxing or resizing it with learned potentials"}, "ground_state": {"method": "r²SCAN+rVV10", "program": "our DFT code", "energy_above_hull_meV_per_atom": 3, "magnetic_order": "none"}, "notes_on_the_results": {"notes": ["The basins leave out 3% of the cell, where the density is under 0.001 electrons per bohr³.", "The remaining notes are on the crystal's structure and ground state.", "The ground state's band edges weren't searched for again with spin–orbit coupling, so its gap with that may be too wide.", "In r²SCAN+rVV10, a gap as narrow as this crystal's is often half the real one, or less."]}, "run_times": {"this_property": ["Our DFT code, r²SCAN+rVV10 single point with Bader charges (26 atoms, 4×4×4 k-mesh): 31 s on 16 vCPUs (Intel Xeon)."]}}